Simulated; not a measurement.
{"formula": "CaY2Si2", "space_group": "P4/mbm", "property": "plasma frequency and Fermi velocity", "method": {"name": "r²SCAN", "program": "The DFT code and BoltzTraP2 26.3.1", "known_error": "In our tests on 28 metals, its plasma frequencies missed the measured ones by 13% in the median and were mostly too high, most of all in the magnets Fe and FeSn, at 1.7 and 2.6 times the measured."}, "notes": ["BoltzTraP2 interpolated the bands from 224 irreducible k-points. The sums over the Fermi surface are at 300 K, without spin–orbit coupling. The plasma frequency is Drude's, unscreened. All electrons are taken to have one mean free path λ, which isn't calculated. Correlations that make electrons heavier are left out."], "structure": {"cell": {"a": 7.522, "c": 4.273}, "sites": [["Ca", "2a", 0, 0, 0], ["Y", "4h", 0.1774, 0.6774, 0.5], ["Si", "4g", 0.3868, 0.8868, 0]], "relaxed_in": "r²SCAN", "starting_structure": "a guess, made by putting other elements into another crystal's structure, and relaxing or resizing it with learned potentials"}, "values": {"plasma_frequency_eV": 2.08, "rms_fermi_velocity_1e5_m_per_s": 3.46, "resistivity_times_mean_free_path_1e-16_ohm_m2": 40.2, "lowest_plasma_frequency_eV": 2.03, "highest_plasma_frequency_eV": 2.18, "resistivity_times_mean_free_path_along_best_axis_1e-16_ohm_m2": 34.8, "resistivity_times_mean_free_path_along_worst_axis_1e-16_ohm_m2": 43.6}, "ground_state": {"method": "r²SCAN", "program": "dft", "energy_above_hull_meV_per_atom": 31, "magnetic_order": "none"}, "notes_on_the_results": {"notes": ["The plasma frequency is 2.03 eV in the ab plane and 2.18 along c, with a root mean square of 2.08. On their own k-mesh, these sums have 0.33 states per eV and atom at the Fermi level.", "The resistivity times λ is 43.6 × 10⁻¹⁶ Ω m² in the ab plane and 34.8 along c, with a harmonic mean of 40.2."]}, "run_times": {"this_property": ["r²SCAN single point with band energies (10 atoms, 180 k-points, bands at 42 k-points): 16 s on 4 vCPUs (AMD EPYC).", "r²SCAN single point with band energies, 4 runs (10 atoms, 180 k-points): from 6 s (bands at 100 k-points) to 12 s (bands at 320 k-points) on 16 vCPUs (AMD EPYC), summing to 34 s.", "BoltzTraP2, band interpolation and Boltzmann transport, 3 runs (10 atoms, 5 bands): from 3 s (42 irreducible k-points) to 4 s (224 irreducible k-points) on 4 vCPUs (AMD EPYC), summing to 11 s.", "Together these used 11 vCPU-minutes."]}}